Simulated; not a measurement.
{"title": "Diffusion of F through TiN, as an interstitial", "series": ["F in conducting nitrides, between the sites", "Light impurities in TiN, between the sites"], "method": "Plane-wave PAW DFT in VASP 6.6.1, in a neutral periodic cell of the ideal crystal, of fixed size, with no spin–orbit coupling. The supercells have no spin, though PBEsol tested the guest's main structures for a moment. The learned potentials PET-OMat-S 1.0 and PET-MAD-S 1.6 proposed structures and shaped the optimiser's steps, and give none of the values. r²SCAN relaxed them with quicker settings: a coarse 2×2×2 k-mesh, a smearing of 0.2 eV, a cutoff of 400 eV, and softer PAW datasets, some with fewer semicore shells. Those also gave the guest's force constants, by central differences with the host held still. Its final energies are single points at 500 eV, with the recommended or harder datasets, on a 5×5×5 mesh in the coarse mesh's density (Harris's energy), extrapolated from a smearing of 0.1 eV to none. For those each structure was given any symmetry that it had within 0.1 Å, and stretched to those datasets' lattice, which was relaxed at 800 eV. r²SCAN+rVV10, PBEsol and RPBE gave single points at those structures on the coarse mesh, stretched to each one's own lattice (for r²SCAN+rVV10 only to first order, by the pressure), and take r²SCAN's correction for the mesh and its force constants. Each relaxed its own gases and elements.", "search": "Between them the potentials found 10 forms and tried 100 paths. r²SCAN's runs on those that could matter numbered 9 for single points, 1 for relaxations and 6 for searches for saddles. Each new saddle that converged was followed down to its ends. Twenty random cases were searched again, harder and from another seed but with the same potentials. They gave no path that was over 0.02 eV (1%) lower. The guest may push out a host atom that stays near, but the crystal has no other defect. In a real film, grain boundaries are often much faster than the lattice.", "definitions": "A migration barrier is the highest saddle of the lowest path found on which the guest can travel without end in those directions, over its lowest form. Directions are on the conventional cell's three axes. The diffusivity is a lone interstitial's, from harmonic transition-state theory for each hop found, summed over the crystal's network of them. It counts only the guest's own vibrations, and leaves out the host's, tunnelling, recrossing, expansion, melting and changes of phase. The theory fails where a barrier is under a few kT, and an error of 0.1 eV is 0.75 decades at 400 °C. The activation energy and D₀ are those of the tangent to ln D against 1/kT. The permeability is the interstitials' steady flux times a film's thickness, with 1 bar of each named gas on one side and no guest on the other. It assumes a dilute solution, surfaces in equilibrium with the gases, and that no compound of the guest forms, so under a reactive gas it's only a coefficient, to be scaled down to the guest's real activity. A relaxation volume is the defect's swelling of the crystal at a fixed shape: the rise in the cell's pressure times its volume, over the bulk modulus for an even scaling of the perfect crystal. A free crystal's can differ much where the crystal is anisotropic or its atoms shift under pressure, and a small one even in sign. The strain energy is roughly what the even swelling would release, and hasn't been taken off.", "known_errors": "We found no sound measurement for this sort of guest and host, so these values are unchecked. In tests, a still finer mesh moved barriers by up to 0.04 eV (3%) in eight cases, harder datasets at 600 eV by up to 0.01 eV (1%) in six, and a self-consistent density by as much in five. The fine mesh's own correction can be 0.2 eV (about 10%), so the path that the coarse one chose may not be quite the lowest. The cell's size wasn't tested. Relaxation volumes come from the coarse mesh, and were up to 12% off for five interstitials, and probably about 20% for copper's vacancy, though one doubtful test gave 50%. A hop that seemed to lie well under the highest had only one single point, which can miss its top.", "host": {"name": "TiN", "structure": "rock salt", "space_group": "Fm-3m (225)", "r²SCAN lattice constants, Å": [4.239, 4.239, 4.239], "r²SCAN bulk modulus, under a uniform stretch with no relaxation, GPa": 293, "supercell": "128 sites, about 12 Å or more from their images", "formation energy, eV per atom": {"r²SCAN": -1.93, "r²SCAN+rVV10": -2.02, "PBEsol": -1.93, "RPBE": -1.51}, "r²SCAN mean Bader charges, e": {"Ti": 1.81, "N": -1.81}}, "traps": "In r²SCAN, the N vacancy binds this guest by 5.67 eV. In r²SCAN, the Ti vacancy binds this guest by 1.94 eV. With vacancies in equilibrium, r²SCAN has at most about 10^-20 of the guests as interstitials at 400 °C. So a measured diffusivity would be that much lower, unless the guest moves faster with vacancies, which wasn't calculated. Such traps lower the effective diffusivity, but not the steady permeation by interstitials.", "values": {"migration barrier in all three dimensions, eV": {"static": {"r²SCAN": 1.15, "r²SCAN+rVV10": 1.19, "PBEsol": 1.18, "RPBE": 0.96}, "with zero-point energies": {"r²SCAN": 1.12, "r²SCAN+rVV10": 1.16, "PBEsol": 1.15, "RPBE": 0.93}}, "agreement": "r²SCAN, r²SCAN+rVV10, PBEsol and RPBE put the lowest static barrier from 0.96 to 1.19 eV, a spread of 20% of r²SCAN's value.", "diffusivity": {"log₁₀ D, with D in m²/s": {"100 °C": {"r²SCAN": -21.3, "r²SCAN+rVV10": -21.9, "PBEsol": -21.7, "RPBE": -18.8}, "400 °C": {"r²SCAN": -14.5, "r²SCAN+rVV10": -14.7, "PBEsol": -14.7, "RPBE": -13.0}, "800 °C": {"r²SCAN": -11.3, "r²SCAN+rVV10": -11.4, "PBEsol": -11.4, "RPBE": -10.4}}, "activation energy at 400 °C, eV": {"r²SCAN": 1.14, "r²SCAN+rVV10": 1.18, "PBEsol": 1.17, "RPBE": 0.95}, "log₁₀ D₀ at 400 °C, with D₀ in m²/s": {"r²SCAN": -5.9, "r²SCAN+rVV10": -5.9, "PBEsol": -5.9, "RPBE": -5.9}}, "log₁₀ of the permeability, in atoms m⁻¹ s⁻¹": {"under F₂": {"100 °C": {"r²SCAN": -29.2, "r²SCAN+rVV10": -29.4, "PBEsol": -35.3, "RPBE": -32.6}, "400 °C": {"r²SCAN": -8.1, "r²SCAN+rVV10": -8.2, "PBEsol": -11.5, "RPBE": -9.9}, "800 °C": {"r²SCAN": 1.8, "r²SCAN+rVV10": 1.7, "PBEsol": -0.3, "RPBE": 0.6}}, "under HF and H₂": {"100 °C": {"r²SCAN": -66.6, "r²SCAN+rVV10": -66.8, "PBEsol": -72.4, "RPBE": -68.3}, "400 °C": {"r²SCAN": -29.0, "r²SCAN+rVV10": -29.1, "PBEsol": -32.2, "RPBE": -29.9}, "800 °C": {"r²SCAN": -11.4, "r²SCAN+rVV10": -11.5, "PBEsol": -13.4, "RPBE": -12.0}}}}, "the lowest form, in r²SCAN": {"form": "The guest lies 1.84 Å from the nearest site, which is one of N.", "guest's nearest atoms' distances, Å": {"Ti": [1.98, 1.98, 1.98, 1.98], "N": [2.12, 2.12, 2.12, 2.12]}, "guest's Bader charge, e": -0.77, "guest's Bader volume, Å³": 6.7, "quanta of the guest's vibrations, meV": [70, 70, 70], "relaxation volume, Å³": 12.9, "strain energy of the fixed cell, eV": 0.12, "atoms around the guest (x y z from it, Å)": "Ti -1.14 -1.14 1.14; Ti -1.14 1.14 -1.14; Ti 1.14 -1.14 -1.14; Ti 1.14 1.14 1.14; N -1.22 -1.22 -1.22; N -1.22 1.22 1.22; N 1.22 -1.22 1.22; N 1.22 1.22 -1.22"}, "the highest saddle for travel in all three dimensions, in r²SCAN": {"on a hop in which": "the guest moves 2.12 Å", "form": "The guest lies 1.17 Å from the nearest site, which is one of N. Site with no atom of its own within 0.7 Å: N (1.2 Å from the guest). An atom of N (1.9 Å from the guest) lies off the sites, or shares one.", "guest's nearest atoms' distances, Å": {"Ti": [1.87, 1.87, 2.4, 2.4], "N": [1.95, 2.13]}, "guest's Bader charge, e": -0.78, "guest's Bader volume, Å³": 7.6, "quanta of the guest's vibrations across the path, meV": [71, 79], "relaxation volume, Å³": 15.1, "strain energy of the fixed cell, eV": 0.17, "atoms around the guest (x y z from it, Å)": "Ti 0.00 -0.96 1.61; Ti 0.00 1.61 -0.96; N 0.00 -1.38 -1.38; N 0.00 1.51 1.51; Ti -2.06 -0.87 -0.87; Ti 2.06 -0.87 -0.87; N 2.08 -0.82 1.31; N -2.08 1.31 -0.82; N 2.08 1.31 -0.82; N -2.08 -0.82 1.31; Ti -2.09 1.32 1.32; Ti 2.09 1.32 1.32; Ti 0.00 -3.10 -0.79; Ti 0.00 -0.79 -3.10; N 0.00 1.32 -2.97; N 0.00 -2.97 1.32"}, "path": {"about": "These hops can be repeated without end, with any steps between forms that differ by under 0.35 Å, which are taken to have no barrier and aren't listed. Energies here are r²SCAN's with the quicker settings, which can be 0.1 eV or more off, over form A, which is the lowest. A form with no energy wasn't fully relaxed in DFT, and its shape may be a learned potential's.", "forms": {"A": {"energy, eV": 0.0, "form": "The guest lies 1.84 Å from the nearest site, which is one of N.", "guest's nearest atoms' distances, Å": {"Ti": [1.98, 1.98, 1.98, 1.98], "N": [2.12, 2.12, 2.12, 2.12]}}}, "hops": [{"from": "A", "to": "A", "in which": "the guest moves 2.12 Å", "top, eV": 1.13}]}, "run_times": ["a perfect crystal, relaxed in r²SCAN in VASP, 3 runs (2 atoms): 111 to 251 s each on 32 vCPUs (AMD EPYC).", "a perfect crystal, relaxed in PBEsol in VASP, 2 runs (2 atoms): 52 to 151 s each on 32 vCPUs (AMD EPYC).", "a perfect crystal, relaxed in RPBE in VASP, 2 runs (2 atoms): 71 to 138 s each on 32 vCPUs (AMD EPYC).", "a perfect crystal, relaxed in r²SCAN+rVV10 in VASP, 2 runs (2 atoms): 106 to 262 s each on 32 vCPUs (AMD EPYC).", "a reference gas, relaxed in r²SCAN in VASP, with its vibrations, 4 runs (2 atoms): 197 to 355 s each on 16 vCPUs (AMD EPYC, Intel Xeon).", "a reference gas, relaxed in PBEsol in VASP, with its vibrations, 4 runs (2 atoms): 131 to 195 s each on 16 vCPUs (AMD EPYC, Intel Xeon).", "a reference gas, relaxed in RPBE in VASP, with its vibrations, 4 runs (2 atoms): 90 to 185 s each on 16 vCPUs (AMD EPYC).", "a reference gas, relaxed in r²SCAN+rVV10 in VASP, with its vibrations, 4 runs (2 atoms): 550 to 1,448 s each on 16 vCPUs (AMD EPYC).", "single points in r²SCAN and r²SCAN+rVV10 in VASP, with Bader charges by critic2, and r²SCAN's levels on the fine mesh, 3 runs (128 to 129 atoms): 2,619 to 6,860 s each on 32 vCPUs (AMD EPYC, Intel Xeon).", "a PBEsol single point in VASP, on the coarse mesh, 3 runs (128 to 129 atoms): 961 to 1,323 s each on 16 vCPUs (AMD EPYC, Intel Xeon).", "a RPBE single point in VASP, on the coarse mesh, 3 runs (128 to 129 atoms): 1,207 to 1,241 s each on 16 vCPUs (AMD EPYC).", "a search for forms and paths with the learned potential PET-OMat-S 1.0, which only proposes structures (129 atoms): 904 s on 8 vCPUs (AMD EPYC).", "a search for forms and paths with the learned potential PET-MAD-S 1.6, which only proposes structures (129 atoms): 3,244 s on 8 vCPUs (AMD EPYC).", "the choice of the next runs, with any further paths from the learned potential PET-OMat-S 1.0, 7 runs: 1 to 4 s each on 4 vCPUs (AMD EPYC, Intel Xeon).", "a r²SCAN single point in VASP, to screen a proposed structure, 9 runs (129 atoms): 832 to 1,377 s each on 16 vCPUs (AMD EPYC, Intel Xeon).", "a r²SCAN relaxation in VASP, with the guest's force constants (129 atoms): 2,379 s on 32 vCPUs (AMD EPYC).", "a r²SCAN search for a saddle in VASP, with the guest's force constants and a descent to its ends, 4 runs (129 atoms): 1,498 to 4,806 s each on 32 vCPUs (AMD EPYC, Intel Xeon).", "a r²SCAN search for a saddle in VASP, from an elastic band, with the guest's force constants and a descent to its ends, 2 runs (129 atoms): 5,495 to 13,440 s each on 32 vCPUs (AMD EPYC).", "PBEsol single points in VASP, with and without spin, 2 runs (129 atoms): 2,065 to 2,152 s each on 16 vCPUs (Intel Xeon)."]}